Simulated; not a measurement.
{"subject": "Diffusion of Zn along the Σ3 (111)[1-10] symmetric tilt boundary of Rh (fcc)", "series": ["Solutes and the host's own atoms diffusing along the Σ3 (111)[1-10] symmetric tilt boundary of Rh (fcc), in which the moving element changes", "Diffusion of Zn along grain boundaries of Rh (fcc), in which the boundary changes", "Diffusion of Zn along the Σ3 (111)[1-10] symmetric tilt boundary of metals, in which the host changes"], "method": "Plane-wave PAW r²SCAN, at a cutoff of 450 eV, with no spin–orbit coupling, zero-point energy, tunnelling or entropy. The periodic cell has 144 sites and one defect, 9.3 Å from its images. Its size is fixed, as are the atoms at its second boundary, 13.2 Å away. The perfect crystal's cell has 108 sites, and meshes that are about as dense. A learned potential proposed the defect's forms and the hops between them, some of several atoms at once, within about 4.5 Å of the boundary. An optimiser of ours then relaxed on r²SCAN's forces the forms that might be lowest, and the forms and saddles of the lowest routes, aiming at 0.03 eV/Å, on 6 k-points and with a Gaussian smearing of 0.25 eV. Those runs had no spin. Hops in which atoms pass from site to site in a ring round the cell were left out. Each relaxed hop was traced from end to end, in steps that move no atom by more than about 1 Å, so a short one may have no points but its ends and its top. No frequencies were calculated. Each energy is a single point on 30 k-points, with a search for lower electronic states, extrapolated from a smearing of 0.15 eV. There the program solves a few k-points and interpolates to the rest, and the search's trials take a coarser mesh. The other methods are such single points on r²SCAN's deciding structures, on 30 k-points, scaled to their own volume of Rh: PBEsol (360 eV, lengths × 0.9943) and RPBE (360 eV, lengths × 1.0142). Lengths, charges and moments are r²SCAN's. A route is a chain of hops that carries Zn on without end, at least partly along the named direction, and its migration barrier is its highest point over that defect's lowest form. A guest and its vacancy or extra atom travel together, within about half the cell's width, so routes on which they part are left out. Each activation energy counts from the lowest state in its own cell, so where the boundary binds the mover it can have a higher one than the crystal and still carry more. An activation energy adds the cost of forming that defect from the lowest state of Zn in the same cell, with the host's atoms taken from or given to the perfect crystal.", "known_errors": "In random cases without a gap, a second search, twice as hard and on another potential, changed the easiest direction's value by 0.03 eV on average (2% of the mean value), and by over 0.1 eV in 4 of 32, and the other direction's by 0.02 eV on average (1% of the mean value), and by over 0.1 eV in 3 of 32. In tests, mostly of metals' grain boundaries, a new search in a cell of about twice the area changed the easiest direction's value by 0.15 eV on average (8% of the mean value), and by over 0.1 eV in 7 of 12, and the other direction's by 0.13 eV on average (6% of the mean value), and by over 0.1 eV in 3 of 11. One ordered boundary or interface at 0 K isn't a real one, which is more disordered and has many routes.", "lab_check": "This sort missed its lab check, of activation energies in metals. Differences between guests in one metal were off by 0.41 eV, or 148% of their measured size. Differences between metals' self-diffusion were off by 0.50 eV, or 54% of their measured size. Most guests' measurements are of the triple product, which includes segregation, and were compared with the route's top over the guest in the perfect crystal. The median of three of our higher-energy boundaries stood for a polycrystal. Each was taken in its easiest direction, though a real polycrystal needs the harder ones too.", "clean_boundary": {"method": "r²SCAN", "crystal": "fcc", "sigma": 3, "disorientation_deg": 60.0, "energy_J_m2": 0.133, "excess_volume_A": 0.0, "work_of_separation_J_m2": 4.39, "roomiest_hole_radius_A": 1.9, "roomiest_hole_radius_in_the_bulk_A": 1.9, "repeat_in_coincidence_cells": 1, "found_by": "A search of 3,485 trials on interatomic potentials, ranked by the learned PET-MAD, varied the grains' slide, the boundary's number of atoms and its repeat, at the crystal's composition. r²SCAN relaxed the lowest candidates, and this is the lowest of those that ended soundly, or the simplest that ties with it."}, "in_the_perfect_crystal": [{"defect": "Zn on a site", "searched": {"PET-MAD": {"starts": 5, "forms": 1}, "r²SCAN": {"forms": 1}}, "forms": [{"form": "A", "Zn": {"neighbours_A": {"Rh": [2.69, 2.69, 2.69, 2.69, 2.69, 2.69, 2.69, 2.69, 2.69, 2.69, 2.69, 2.69]}, "next_atom_beyond_those_A": 3.79, "Voronoi_volume_A3": 13.7, "from_the_nearest_Rh_site_A": 0.0, "Bader_charge_e": 0.52}, "over_the_lowest_form_eV": {"r²SCAN": 0.0}}], "lowest_form_over_the_lowest_state_of_Zn_here_eV": {"r²SCAN": 0.0, "PBEsol": 0.0, "RPBE": 0.0}}, {"defect": "Zn in place of Rh, with one Rh vacancy", "searched": {"PET-MAD": {"starts": 20, "forms": 5, "paths": 11}, "r²SCAN": {"forms": 4, "paths": 2, "further_tops_looked_at": 2}}, "forms": [{"form": "A", "Zn": {"neighbours_A": {"Rh": [2.68, 2.68, 2.68, 2.68, 2.69, 2.69, 2.7, 2.7, 2.7, 2.7, 2.71, 2.73]}, "next_atom_beyond_those_A": 3.77, "Voronoi_volume_A3": 13.8, "from_the_nearest_Rh_site_A": 0.03, "Bader_charge_e": 0.53}, "emptiest_Rh_site_before_it_was_emptied": {"neighbours_A": {"Rh": [2.69, 2.69, 2.69, 2.69, 2.69, 2.69, 2.69, 2.69, 2.69, 2.69, 2.69, 2.69]}, "next_atom_beyond_those_A": 3.8, "Voronoi_volume_A3": 13.7}, "nearest_atom_to_that_site_now_A": 2.63, "Zn_to_that_A": 5.35, "over_the_lowest_form_eV": {"r²SCAN": 0.0}}, {"form": "B", "Zn": {"neighbours_A": {"Rh": [2.65, 2.65, 2.65, 2.65, 2.67, 2.68, 2.72, 2.72, 2.72, 2.72, 2.76]}, "next_atom_beyond_those_A": 3.7, "Voronoi_volume_A3": 14.9, "from_the_nearest_Rh_site_A": 0.08, "Bader_charge_e": 0.5}, "emptiest_Rh_site_before_it_was_emptied": {"neighbours_A": {"Rh": [2.69, 2.69, 2.69, 2.69, 2.69, 2.69, 2.69, 2.69, 2.69, 2.69, 2.69, 2.69]}, "next_atom_beyond_those_A": 3.8, "Voronoi_volume_A3": 13.7}, "nearest_atom_to_that_site_now_A": 2.61, "Zn_to_that_A": 2.61, "over_the_lowest_form_eV": {"r²SCAN": 0.01}}, {"form": "C", "Zn": {"neighbours_A": {"Rh": [2.68, 2.68, 2.68, 2.69, 2.69, 2.69, 2.69, 2.69, 2.69, 2.69, 2.71, 2.71]}, "next_atom_beyond_those_A": 3.79, "Voronoi_volume_A3": 13.8, "from_the_nearest_Rh_site_A": 0.0, "Bader_charge_e": 0.51}, "emptiest_Rh_site_before_it_was_emptied": {"neighbours_A": {"Rh": [2.69, 2.69, 2.69, 2.69, 2.69, 2.69, 2.69, 2.69, 2.69, 2.69, 2.69, 2.69]}, "next_atom_beyond_those_A": 3.8, "Voronoi_volume_A3": 13.7}, "nearest_atom_to_that_site_now_A": 2.64, "Zn_to_that_A": 4.65, "over_the_lowest_form_eV": {"r²SCAN": 0.03}}, {"form": "D", "Zn": {"neighbours_A": {"Rh": [2.68, 2.68, 2.69, 2.69, 2.69, 2.69, 2.69, 2.69, 2.69, 2.69, 2.7, 2.7]}, "next_atom_beyond_those_A": 3.79, "Voronoi_volume_A3": 13.8, "from_the_nearest_Rh_site_A": 0.0, "Bader_charge_e": 0.51}, "emptiest_Rh_site_before_it_was_emptied": {"neighbours_A": {"Rh": [2.69, 2.69, 2.69, 2.69, 2.69, 2.69, 2.69, 2.69, 2.69, 2.69, 2.69, 2.69]}, "next_atom_beyond_those_A": 3.8, "Voronoi_volume_A3": 13.7}, "nearest_atom_to_that_site_now_A": 2.64, "Zn_to_that_A": 6.01, "over_the_lowest_form_eV": {"r²SCAN": 0.07}}], "lowest_form_over_the_lowest_state_of_Zn_here_eV": {"r²SCAN": 1.78, "PBEsol": 2.0, "RPBE": 1.65}, "main_hops": [{"hop": 1, "between_forms": ["B", "B"], "atoms_that_move_A": [["Zn", 2.53]], "Zn_at_the_top": {"neighbours_A": {"Rh": [2.43, 2.43, 2.43, 2.43]}, "next_atom_beyond_those_A": 2.94, "Voronoi_volume_A3": 17.1, "Bader_charge_e": 0.53}, "top_over_its_two_ends_eV": {"r²SCAN": [0.7, 0.7]}, "top_over_the_lowest_form_eV": {"r²SCAN": 0.71}}, {"hop": 2, "between_forms": ["B", "B"], "atoms_that_move_A": [["Rh", 2.65]], "Rh_at_the_top": {"neighbours_A": {"Rh": [2.44, 2.48, 2.5, 2.85, 2.86, 2.97, 2.97], "Zn": [2.45]}, "next_atom_beyond_those_A": 3.47, "Voronoi_volume_A3": 17.2, "Bader_charge_e": -0.0}, "top_over_its_two_ends_eV": {"r²SCAN": [1.69, 1.69]}, "top_over_the_lowest_form_eV": {"r²SCAN": 1.7}}], "lowest_route_in_any_direction": {"hops_in_a_repeat": 4, "repeat_A": 2.69, "highest_hop": 2, "migration_barrier_eV": {"r²SCAN": 1.7, "PBEsol": 1.82, "RPBE": 1.59}}}, {"defect": "Zn as an interstitial, or on a site beside an interstitial Rh atom", "not_calculated": "The learned potential put this defect's forms, and any routes that it found, over 1 eV above another's."}], "at_the_boundary": [{"defect": "Zn on a site", "searched": {"PET-MAD": {"starts": 15, "forms": 3}, "r²SCAN": {"forms": 3}}, "forms": [{"form": "A", "Zn": {"height_A": 0.0, "neighbours_A": {"Rh": [2.69, 2.69, 2.69, 2.69, 2.69, 2.69, 2.69, 2.69, 2.69, 2.69, 2.69, 2.69]}, "next_atom_beyond_those_A": 3.79, "Voronoi_volume_A3": 13.7, "from_the_nearest_Rh_site_A": 0.01, "Bader_charge_e": 0.51}, "over_the_lowest_form_eV": {"r²SCAN": 0.0}}, {"form": "B", "Zn": {"height_A": 2.2, "neighbours_A": {"Rh": [2.68, 2.68, 2.68, 2.68, 2.68, 2.68, 2.69, 2.69, 2.69, 2.69, 2.69, 2.69]}, "next_atom_beyond_those_A": 3.79, "Voronoi_volume_A3": 13.7, "from_the_nearest_Rh_site_A": 0.01, "Bader_charge_e": 0.52}, "over_the_lowest_form_eV": {"r²SCAN": 0.01}}, {"form": "C", "Zn": {"height_A": 4.4, "neighbours_A": {"Rh": [2.68, 2.68, 2.68, 2.68, 2.68, 2.68, 2.69, 2.69, 2.69, 2.69, 2.69, 2.69]}, "next_atom_beyond_those_A": 3.79, "Voronoi_volume_A3": 13.7, "from_the_nearest_Rh_site_A": 0.01, "Bader_charge_e": 0.52}, "over_the_lowest_form_eV": {"r²SCAN": 0.1}}], "lowest_form_over_the_lowest_state_of_Zn_here_eV": {"r²SCAN": 0.0, "PBEsol": 0.0, "RPBE": 0.0}}, {"defect": "Zn in place of Rh, with one Rh vacancy", "searched": {"PET-MAD": {"starts": 59, "forms": 27, "paths": 71}, "r²SCAN": {"forms": 7, "paths": 3, "further_tops_looked_at": 4}}, "forms": [{"form": "A", "Zn": {"height_A": 0.0, "neighbours_A": {"Rh": [2.68, 2.68, 2.68, 2.68, 2.68, 2.68, 2.7, 2.7, 2.7, 2.72, 2.73, 2.73]}, "next_atom_beyond_those_A": 3.79, "Voronoi_volume_A3": 13.8, "from_the_nearest_Rh_site_A": 0.01, "Bader_charge_e": 0.53}, "emptiest_Rh_site_before_it_was_emptied": {"height_A": 0.0, "neighbours_A": {"Rh": [2.69, 2.69, 2.69, 2.69, 2.69, 2.69, 2.69, 2.69, 2.69, 2.69, 2.69, 2.69]}, "next_atom_beyond_those_A": 3.8, "Voronoi_volume_A3": 13.8}, "nearest_atom_to_that_site_now_A": 2.64, "Zn_to_that_A": 5.37, "over_the_lowest_form_eV": {"r²SCAN": 0.0}}, {"form": "B", "Zn": {"height_A": 0.0, "neighbours_A": {"Rh": [2.63, 2.65, 2.65, 2.66, 2.67, 2.67, 2.72, 2.72, 2.72, 2.73, 2.76]}, "next_atom_beyond_those_A": 3.71, "Voronoi_volume_A3": 14.9, "from_the_nearest_Rh_site_A": 0.08, "Bader_charge_e": 0.49}, "emptiest_Rh_site_before_it_was_emptied": {"height_A": 0.0, "neighbours_A": {"Rh": [2.69, 2.69, 2.69, 2.69, 2.69, 2.69, 2.69, 2.69, 2.69, 2.69, 2.69, 2.69]}, "next_atom_beyond_those_A": 3.8, "Voronoi_volume_A3": 13.8}, "nearest_atom_to_that_site_now_A": 2.61, "Zn_to_that_A": 2.61, "over_the_lowest_form_eV": {"r²SCAN": 0.04}}, {"form": "C", "Zn": {"height_A": 2.13, "neighbours_A": {"Rh": [2.64, 2.64, 2.64, 2.65, 2.67, 2.67, 2.71, 2.71, 2.72, 2.72, 2.76]}, "next_atom_beyond_those_A": 3.71, "Voronoi_volume_A3": 14.8, "from_the_nearest_Rh_site_A": 0.09, "Bader_charge_e": 0.5}, "emptiest_Rh_site_before_it_was_emptied": {"height_A": 0.0, "neighbours_A": {"Rh": [2.69, 2.69, 2.69, 2.69, 2.69, 2.69, 2.69, 2.69, 2.69, 2.69, 2.69, 2.69]}, "next_atom_beyond_those_A": 3.8, "Voronoi_volume_A3": 13.8}, "nearest_atom_to_that_site_now_A": 2.6, "Zn_to_that_A": 2.6, "over_the_lowest_form_eV": {"r²SCAN": 0.09}}], "lowest_form_over_the_lowest_state_of_Zn_here_eV": {"r²SCAN": 1.56, "PBEsol": 1.8, "RPBE": 1.47}, "main_hops": [{"hop": 1, "between_forms": ["B", "B"], "atoms_that_move_A": [["Zn", 2.53]], "Zn_at_the_top": {"height_A": 0.0, "neighbours_A": {"Rh": [2.36, 2.45, 2.45, 2.47, 2.89, 2.89, 2.89, 2.89]}, "next_atom_beyond_those_A": 3.45, "Voronoi_volume_A3": 16.9, "Bader_charge_e": 0.53}, "top_over_its_two_ends_eV": {"r²SCAN": [0.67, 0.67]}, "top_over_the_lowest_form_eV": {"r²SCAN": 0.7}}, {"hop": 2, "between_forms": ["B", "B"], "atoms_that_move_A": [["Rh", 2.63]], "Rh_at_the_top": {"height_A": 0.0, "neighbours_A": {"Rh": [2.41, 2.45, 2.46, 2.88, 2.88, 2.88, 2.89], "Zn": [2.52]}, "next_atom_beyond_those_A": 3.47, "Voronoi_volume_A3": 17.1, "Bader_charge_e": 0.01}, "top_over_its_two_ends_eV": {"r²SCAN": [1.58, 1.58]}, "top_over_the_lowest_form_eV": {"r²SCAN": 1.62}}], "lowest_route_along_[1-10]": {"hops_in_a_repeat": 4, "repeat_A": {"[1-10]": 2.69, "[11-2]": 0.0}, "highest_hop": 2, "migration_barrier_eV": {"r²SCAN": 1.62, "PBEsol": 1.7, "RPBE": 1.47}}, "lowest_route_along_[11-2]": {"hops_in_a_repeat": 4, "repeat_A": {"[1-10]": 1.34, "[11-2]": 2.33}, "highest_hop": 2, "migration_barrier_eV": {"r²SCAN": 1.62, "PBEsol": 1.7, "RPBE": 1.47}}}, {"defect": "Zn as an interstitial, or on a site beside an interstitial Rh atom", "not_calculated": "The learned potential put this defect's forms, and any routes that it found, over 1 eV above another's."}], "result": {"in the perfect crystal": {"carried_in_r²SCAN_by": "Zn in place of Rh, with one Rh vacancy", "activation_energy_eV": {"r²SCAN": 3.48, "PBEsol": 3.81, "RPBE": 3.24}}, "along [1-10]": {"carried_in_r²SCAN_by": "Zn in place of Rh, with one Rh vacancy", "activation_energy_eV": {"r²SCAN": 3.17, "PBEsol": 3.5, "RPBE": 2.94}}, "along [11-2]": {"carried_in_r²SCAN_by": "Zn in place of Rh, with one Rh vacancy", "activation_energy_eV": {"r²SCAN": 3.17, "PBEsol": 3.5, "RPBE": 2.94}}, "segregation_energy_eV_negative_if_bound": {"r²SCAN": -0.1, "PBEsol": -0.11, "RPBE": -0.09}, "easiest_top_over_the_lowest_state_in_the_perfect_crystal_eV": {"r²SCAN": 3.08, "PBEsol": 3.39, "RPBE": 2.85}, "easiest_direction_less_the_perfect_crystal_eV": {"r²SCAN": -0.31, "PBEsol": -0.31, "RPBE": -0.3}, "agreement": "The methods agree on the sign. In r²SCAN, PBEsol and RPBE the activation energy is lower along the boundary. They span 0.01 eV, or 3% of the largest.", "with_the_segregation_energy_counted": {"about": "That difference plus the segregation energy is the change in the activation energy of the flux of Zn, while it's dilute and in equilibrium with the perfect crystal. A strongly bound one soon fills its sites, and then gains less.", "easiest_direction_less_the_perfect_crystal_eV": {"r²SCAN": -0.4, "PBEsol": -0.42, "RPBE": -0.39}, "agreement": "The methods agree on the sign. In r²SCAN, PBEsol and RPBE that flux has a lower activation energy along the boundary. They span 0.03 eV, or 7% of the largest."}, "log10_rates": {"about": "The common logarithm of (kT/h) exp(−E/kT), per second, with that activation energy as E. The prefactor is assumed, and entropies and correlation are left out, so it may be off by a few powers of ten.", "at_100_C": {"easiest direction": {"r²SCAN": -29.9, "PBEsol": -34.4, "RPBE": -26.8, "spread": 7.6}, "perfect crystal": {"r²SCAN": -34.1, "PBEsol": -38.6, "RPBE": -30.9, "spread": 7.7}}, "at_400_C": {"easiest direction": {"r²SCAN": -10.6, "PBEsol": -13.1, "RPBE": -8.9, "spread": 4.2}, "perfect crystal": {"r²SCAN": -12.9, "PBEsol": -15.4, "RPBE": -11.1, "spread": 4.3}}}}, "structures": {"of": "Zn in place of Rh, with one Rh vacancy, at the boundary, relaxed in r²SCAN", "cell_A": [[8.0623, 4.6548, 0.0], [-8.0623, 4.6548, 0.0], [0.0, 0.0, 26.3366]], "boundary_at_z_A": 13.17, "symbols": "Rh Rh Rh Rh Rh Rh Rh Rh Rh Rh Rh Rh Rh Rh Rh Rh Rh Rh Rh Rh Rh Rh Rh Rh Rh Rh Rh Rh Rh Rh Rh Rh Rh Rh Rh Rh Rh Rh Rh Rh Rh Rh Rh Rh Rh Rh Rh Rh Rh Rh Rh Rh Rh Rh Rh Rh Rh Rh Rh Rh Rh Rh Rh Rh Rh Rh Rh Rh Rh Rh Rh Rh Rh Rh Rh Rh Rh Rh Rh Rh Rh Rh Rh Rh Rh Rh Rh Rh Rh Rh Rh Rh Rh Rh Rh Rh Rh Rh Rh Rh Rh Rh Rh Rh Rh Rh Rh Rh Rh Rh Rh Rh Rh Rh Rh Rh Rh Rh Rh Rh Rh Rh Rh Rh Rh Rh Rh Rh Rh Rh Rh Rh Rh Rh Rh Rh Rh Rh Rh Rh Rh Rh Zn", "lowest_form_A": [[-3.36, 5.82, 0.0], [-2.02, 3.49, 0.0], [-0.67, 5.82, 0.0], [0.67, 8.15, 0.0], [0.67, 3.49, 0.0], [2.02, 5.82, 0.0], [3.36, 8.15, 0.0], [2.02, 1.16, 0.0], [3.36, 3.49, 0.0], [4.7, 5.82, 0.0], [6.05, 3.49, 0.0], [7.39, 5.82, 0.0], [-4.7, 5.04, 2.2], [-2.02, 6.59, 4.4], [-3.36, 5.82, 6.6], [-4.7, 5.04, 8.8], [-2.02, 6.6, 10.99], [-2.02, 6.6, 15.35], [-4.7, 5.04, 17.54], [-3.36, 5.82, 19.74], [-2.02, 6.59, 21.94], [-4.7, 5.04, 24.13], [-3.36, 2.71, 2.21], [-0.68, 4.26, 4.4], [-2.02, 3.49, 6.6], [-3.37, 2.71, 8.79], [-0.67, 4.27, 10.99], [-2.01, 3.48, 13.17], [-0.67, 4.28, 15.35], [-3.37, 2.71, 17.55], [-2.02, 3.49, 19.74], [-0.67, 4.26, 21.94], [-3.36, 2.71, 24.13], [-2.02, 5.04, 2.2], [0.67, 6.59, 4.39], [-0.68, 5.81, 6.59], [-2.02, 5.04, 8.8], [0.69, 6.58, 11.01], [-0.64, 5.8, 13.17], [0.69, 6.58, 15.32], [-2.02, 5.04, 17.54], [-0.68, 5.81, 19.75], [0.67, 6.59, 21.94], [-2.02, 5.04, 24.13], [-0.67, 7.37, 2.21], [2.01, 8.92, 4.4], [0.67, 8.14, 6.6], [-0.67, 7.37, 8.79], [2.02, 8.91, 10.99], [0.68, 8.12, 13.17], [2.02, 8.91, 15.35], [-0.67, 7.37, 17.55], [0.67, 8.14, 19.74], [2.01, 8.92, 21.94], [-0.67, 7.37, 24.13], [-0.67, 2.71, 2.21], [2.01, 4.26, 4.39], [0.67, 3.49, 6.6], [-0.68, 2.71, 8.79], [2.01, 4.29, 11.01], [0.68, 3.51, 13.17], [2.01, 4.29, 15.32], [-0.68, 2.71, 17.54], [0.67, 3.49, 19.74], [2.01, 4.27, 21.94], [-0.67, 2.71, 24.13], [0.67, 5.04, 2.2], [3.36, 6.59, 4.39], [2.01, 5.82, 6.6], [0.67, 5.04, 8.8], [3.34, 6.58, 11.01], [3.34, 6.58, 15.32], [0.67, 5.04, 17.54], [2.01, 5.82, 19.74], [3.36, 6.59, 21.94], [0.67, 5.04, 24.13], [2.01, 7.37, 2.2], [4.7, 8.92, 4.4], [3.35, 8.14, 6.59], [2.01, 7.36, 8.8], [4.7, 8.91, 10.99], [3.32, 8.12, 13.17], [4.7, 8.91, 15.35], [2.01, 7.36, 17.54], [3.35, 8.14, 19.75], [4.7, 8.92, 21.94], [2.01, 7.37, 24.13], [0.67, 0.39, 2.21], [3.36, 1.94, 4.4], [2.01, 1.17, 6.6], [0.67, 0.38, 8.79], [3.35, 1.94, 10.99], [2.0, 1.15, 13.17], [3.35, 1.94, 15.35], [0.67, 0.38, 17.54], [2.01, 1.17, 19.74], [3.36, 1.94, 21.94], [0.67, 0.39, 24.13], [2.01, 2.71, 2.21], [4.7, 4.26, 4.4], [3.36, 3.49, 6.59], [2.01, 2.72, 8.79], [4.68, 4.26, 10.99], [3.34, 3.53, 13.17], [4.68, 4.26, 15.35], [2.01, 2.72, 17.55], [3.36, 3.49, 19.75], [4.7, 4.26, 21.94], [2.01, 2.71, 24.13], [3.36, 5.04, 2.2], [6.04, 6.59, 4.4], [4.7, 5.82, 6.6], [3.35, 5.04, 8.8], [6.03, 6.6, 10.98], [4.67, 5.81, 13.17], [6.03, 6.6, 15.36], [3.35, 5.04, 17.54], [4.7, 5.82, 19.74], [6.04, 6.59, 21.94], [3.36, 5.04, 24.13], [4.7, 2.71, 2.2], [7.39, 4.26, 4.4], [6.05, 3.48, 6.6], [4.7, 2.71, 8.8], [7.38, 4.25, 10.98], [6.04, 3.5, 13.17], [7.39, 4.25, 15.36], [4.7, 2.71, 17.54], [6.05, 3.49, 19.74], [7.39, 4.26, 21.94], [4.7, 2.71, 24.13], [6.04, 5.04, 2.21], [8.73, 6.59, 4.4], [7.39, 5.82, 6.59], [6.04, 5.04, 8.79], [8.74, 6.6, 10.98], [7.38, 5.82, 13.17], [8.74, 6.6, 15.36], [6.04, 5.04, 17.54], [7.39, 5.82, 19.74], [8.73, 6.59, 21.94], [6.04, 5.04, 24.13], [-3.37, 5.82, 13.17]], "top_of_the_easiest_route_A": [[-3.36, 5.82, 0.0], [-2.02, 3.49, 0.0], [-0.67, 5.82, 0.0], [0.67, 8.15, 0.0], [0.67, 3.49, 0.0], [2.02, 5.82, 0.0], [3.36, 8.15, 0.0], [2.02, 1.16, 0.0], [3.36, 3.49, 0.0], [4.7, 5.82, 0.0], [6.05, 3.49, 0.0], [7.39, 5.82, 0.0], [-4.7, 5.04, 2.2], [-2.02, 6.59, 4.39], [-3.36, 5.82, 6.58], [-4.72, 5.04, 8.77], [-2.0, 6.58, 10.97], [-2.0, 6.58, 15.37], [-4.72, 5.04, 17.56], [-3.36, 5.82, 19.76], [-2.02, 6.59, 21.94], [-4.7, 5.04, 24.14], [-3.36, 2.71, 2.2], [-0.67, 4.26, 4.39], [-2.02, 3.49, 6.58], [-3.36, 2.71, 8.78], [-0.69, 4.26, 11.0], [-0.69, 4.26, 15.34], [-3.36, 2.71, 17.56], [-2.02, 3.49, 19.75], [-0.67, 4.26, 21.94], [-3.36, 2.71, 24.14], [-2.02, 5.04, 2.2], [0.67, 6.59, 4.39], [-0.67, 5.82, 6.58], [-2.01, 5.04, 8.77], [0.68, 6.6, 10.99], [-0.68, 5.76, 13.17], [0.68, 6.6, 15.35], [-2.01, 5.04, 17.56], [-0.68, 5.82, 19.75], [0.67, 6.59, 21.94], [-2.02, 5.04, 24.14], [-0.67, 7.37, 2.2], [2.01, 8.92, 4.39], [0.67, 8.14, 6.6], [-0.67, 7.37, 8.78], [2.02, 8.91, 11.0], [0.68, 8.11, 13.17], [2.02, 8.91, 15.34], [-0.67, 7.37, 17.55], [0.67, 8.14, 19.74], [2.01, 8.92, 21.94], [-0.67, 7.37, 24.13], [-0.67, 2.71, 2.2], [2.01, 4.27, 4.39], [0.67, 3.48, 6.6], [-0.69, 2.71, 8.8], [2.01, 4.27, 10.98], [0.65, 3.45, 13.17], [2.01, 4.27, 15.35], [-0.69, 2.71, 17.54], [0.67, 3.48, 19.74], [2.01, 4.27, 21.94], [-0.67, 2.71, 24.13], [0.67, 5.04, 2.2], [3.36, 6.59, 4.39], [2.01, 5.81, 6.6], [0.67, 5.04, 8.79], [3.37, 6.62, 11.03], [2.0, 5.84, 13.17], [3.37, 6.62, 15.3], [0.67, 5.04, 17.54], [2.01, 5.81, 19.74], [3.36, 6.59, 21.94], [0.67, 5.04, 24.13], [2.01, 7.37, 2.2], [4.7, 8.92, 4.39], [3.35, 8.14, 6.58], [2.02, 7.36, 8.8], [4.7, 8.97, 10.9], [4.7, 8.03, 13.17], [4.7, 8.97, 15.43], [2.02, 7.36, 17.54], [3.35, 8.14, 19.75], [4.7, 8.92, 21.95], [2.01, 7.37, 24.13], [0.67, 0.39, 2.2], [3.36, 1.94, 4.39], [2.01, 1.16, 6.58], [0.67, 0.39, 8.79], [3.33, 1.92, 10.97], [2.02, 1.1, 13.17], [3.33, 1.92, 15.37], [0.67, 0.39, 17.54], [2.01, 1.16, 19.75], [3.36, 1.94, 21.94], [0.67, 0.39, 24.13], [2.01, 2.72, 2.2], [4.7, 4.26, 4.39], [3.36, 3.49, 6.6], [2.0, 2.72, 8.78], [4.7, 4.22, 10.96], [3.34, 3.46, 13.17], [4.7, 4.22, 15.38], [2.0, 2.72, 17.56], [3.36, 3.49, 19.74], [4.7, 4.26, 21.94], [2.01, 2.72, 24.13], [3.36, 5.04, 2.2], [6.04, 6.59, 4.39], [4.7, 5.82, 6.6], [3.36, 5.04, 8.8], [6.03, 6.62, 11.03], [4.7, 5.62, 13.17], [6.03, 6.62, 15.3], [3.36, 5.04, 17.54], [4.7, 5.82, 19.74], [6.04, 6.59, 21.94], [3.36, 5.04, 24.13], [4.7, 2.71, 2.2], [7.39, 4.27, 4.4], [6.04, 3.49, 6.6], [4.7, 2.7, 8.78], [7.38, 4.27, 10.98], [6.05, 3.46, 13.17], [7.39, 4.27, 15.35], [4.7, 2.7, 17.56], [6.04, 3.49, 19.74], [7.39, 4.27, 21.94], [4.7, 2.71, 24.13], [6.04, 5.04, 2.2], [8.73, 6.59, 4.39], [7.39, 5.81, 6.6], [6.04, 5.04, 8.8], [8.72, 6.6, 10.99], [7.39, 5.84, 13.17], [8.72, 6.6, 15.35], [6.04, 5.04, 17.54], [7.39, 5.81, 19.74], [8.73, 6.59, 21.94], [6.04, 5.04, 24.13], [-3.36, 5.89, 13.17]]}, "run_times": ["search for forms and paths on the learned potential PET-MAD, 10 runs (107 to 144 atoms): 2 to 2,204 s each on 8 vCPUs (AMD EPYC, Intel Xeon).", "search for forms and paths on the learned potential PET-MAD, 2 runs (143 to 145 atoms): 211 to 1,328 s each on 16 vCPUs (Intel Xeon).", "force constants on the learned potential PET-MAD, from which DFT's optimiser starts, 6 runs (143 to 144 atoms): 47 to 104 s each on 8 vCPUs (AMD EPYC, Intel Xeon).", "r²SCAN relaxations of forms, paths and saddles in the DFT code, 7 runs (143 to 144 atoms): 12 to 47 s each on one H100.", "r²SCAN single point, with a search for lower electronic states, in the DFT code, 15 runs (107 to 144 atoms): 33 to 62 s each on one H100.", "PBEsol stresses of the perfect crystal, for its lattice, in the DFT code (1 atoms): 6 s on 16 vCPUs (AMD EPYC).", "PBEsol single point, with a search for lower electronic states, in the DFT code, 5 runs (143 to 144 atoms): 26 to 39 s each on one H100.", "RPBE stresses of the perfect crystal, for its lattice, in the DFT code (1 atoms): 5 s on 16 vCPUs (AMD EPYC).", "RPBE single point, with a search for lower electronic states, in the DFT code, 5 runs (143 to 144 atoms): 29 to 41 s each on one H100.", "r²SCAN single point, with a search for lower electronic states, in the DFT code, 2 runs (108 to 144 atoms): 39 to 54 s each on one H200.", "PBEsol single point, with a search for lower electronic states, in the DFT code (144 atoms): 29 s on one H200.", "RPBE single point, with a search for lower electronic states, in the DFT code (144 atoms): 31 s on one H200.", "r²SCAN relaxations of forms, paths and saddles in the DFT code, 6 runs (107 to 108 atoms): 239 to 545 s each on 8 vCPUs (AMD EPYC, AMD EPYC 9755).", "PBEsol single point, with a search for lower electronic states, in the DFT code, 5 runs (107 to 108 atoms): 139 to 459 s each on 8 vCPUs (AMD EPYC, AMD EPYC 9755).", "RPBE single point, with a search for lower electronic states, in the DFT code, 5 runs (107 to 108 atoms): 259 to 448 s each on 8 vCPUs (AMD EPYC, AMD EPYC 9755)."]}